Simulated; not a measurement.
{"what": "One Ar atom of 25 eV hits Si(111), with one H on each top Si atom, after 5.2 exchanges per nm² of H for F, along the normal, as an ion from a plasma would", "aimed_at": "point 1 of an evenly scattered sequence", "series": "Other records change one of the energy, the projectile, the angle, the aim and the surface.", "method": "Born–Oppenheimer dynamics on r²SCAN forces from plane-wave PAW DFT in VASP, at a cutoff of 400 eV, with the PAW files Si_GW, H_GW, F_GW_new and Ar_GW, one k-point off Γ, Gaussian smearing of 0.08 eV and no dipole correction. Our script moved the atoms by velocity Verlet, with a varying time step. The slab was relaxed in r²SCAN, to forces of 0.04 eV/Å, and starts at rest, with no thermal or zero-point motion. The Ar arrives as a neutral atom with 25 eV far from the surface, and stands for an ion that has been neutralised on its way in. The atoms at the slab's back are on weak springs, with friction and a mass of at least 16 daltons, so that they take up the shock as a deep solid would. Atoms over 4.3 Å to the side of the first contact have a weaker friction, which takes up what would have spread sideways, unless the projectile has touched them or they're off their sites. Spin-polarised states are tried as atoms come loose. They're also tried every 70 steps while a bond is broken. If a trial's state is lower, and the atom or group that gains the moment is loose, that gets the difference back as motion, having been pulled back by too high a state. Otherwise the difference is lost. Whatever comes clear of the slab is taken out of the cell, and its energy is corrected for the rest of its way by calculating it and the slab apart. The run ends 60 fs after the last atom had 1 eV or was on its way out, or at a limit of time or steps. It goes on for up to 510 fs after the hardest collision while a halogen, or a projectile heavier than He, is driven in and most of the energy is potential, since it may then rebound. If a bond has changed, an atom other than H is over 2 Å from its place, or the slab has gained or lost an atom, it's then relaxed with its back held, which is a sudden quench.", "surface": "The slab was cut from the bulk crystal, with 3 bilayers and an H-capped back. The lowest bilayer and its H are held. The modified layer is the lowest of 9,189 structures that a search on learned potentials tried, of which r²SCAN+rVV10 in our DFT code relaxed and ranked the best. It needn't be the form that a plasma leaves. For this impact it was thickened by 3.1 Å of its crystal. The cell is Si₇₂F₆H₁₂, over 115 Å², and 13.3 Å thick. Here only 27 atoms count as its back, and the rest are free. Before the impact, as judged by distance, 6 of the cell's 6 F atoms are already bonded to the host (as 6 SiF).", "known_errors": "This is one trajectory, and no yield or mean. The first collision changes smoothly with the aim and the energy, but what leaves and what damage stays can change wholly with a shift of a few tenths of an Å, as a real surface's vibrations would bring. The surface is undamaged, where one under a plasma is soon disordered. The electrons stay in their ground state, so an ion's neutralisation energy and any heating of the electrons are left out. Along the part of its path that lies no more than 1 Å outside the slab, Lindhard and Scharff's formula puts the projectile's loss to them at 1.4 eV (5% of its energy), which is only a rough guide for so slow an atom. The usual cells' sizes and frictions were tested with the learned potential NEP89 and a ZBL repulsion, on 780 impacts of Ar at 25 to 75 eV on 13 surfaces, against cells of about 800 to 1,500 atoms, which for the amorphous ones were wider but no deeper. The projectile's fate was the same in 97%, and the energy that it kept differed by a mean 0.4% of the impact's. Where either cell lost an atom off its top, both lost as many in about 70%. The counts of broken bonds differed by 28% of their mean. This sort of impact hasn't been checked against measurements.", "depths": "Depths count down from the host's top, which is the highest atom of its own elements in the slab at rest, outside any loose molecule, and are negative above that. Bonds are judged by distance.", "first_atoms_near_the_line_of_flight_in_r²SCAN": [{"atom": "F", "depth_Å": -1.55, "off_the_line_by_Å": 1.28, "bonded_to": "1 Si", "its_shortest_bond_Å": 1.61, "Bader_charge_e": -0.85}, {"atom": "Si", "depth_Å": 0.06, "off_the_line_by_Å": 1.25, "bonded_to": "3 Si and 1 F", "its_shortest_bond_Å": 1.61, "Bader_charge_e": 0.81}, {"atom": "Si", "depth_Å": 0.79, "off_the_line_by_Å": 1.9, "bonded_to": "4 Si", "its_shortest_bond_Å": 2.34}, {"atom": "Si", "depth_Å": 0.8, "off_the_line_by_Å": 1.96, "bonded_to": "4 Si", "its_shortest_bond_Å": 2.34}], "outcome_in_r²SCAN": "The Ar is still trapped at the end, and once relaxed lies 1.5 Å beneath the host's top, 2.53 Å from the nearest Si. Nothing leaves within 532 fs. Once relaxed, atoms of the slab that have moved by over 1 Å: 1 F (it began 1.6 Å above the host's top). The furthest move is 7.69 Å. Bonds between its remaining atoms that are broken: 1 Si–Si and 1 Si–F. New ones: 1 Si–F (1.62 Å).", "the_trajectory_in_r²SCAN": {"fs": 532, "steps": 359, "the_projectile's_greatest_depth_Å": 2.25, "its_closest_approaches_Å": {"F": 1.76, "H": 2.59, "Si": 2.03}, "falls_to_a_lower_electronic_state": ["0.07 eV at 100 fs", "0.16 eV at 313 fs"], "greatest_kinetic_energy_of_one_of_the_slab's_atoms_eV": {"Si": {"in_the_trajectory": 1.22, "from_a_head-on_collision_of_two_free_atoms": 24.24}, "F": {"in_the_trajectory": 5.59, "from_a_head-on_collision_of_two_free_atoms": 21.84}, "H": {"in_the_trajectory": 0.17, "from_a_head-on_collision_of_two_free_atoms": 2.4}}, "where_the_energy_is_at_the_end_eV": {"the_motion_of_all_that_left": 0.0, "the_motion_of_all_that_stayed": 3.12, "potential_energy": 12.67, "taken_up_by_friction": 9.32, "lost_in_changes_of_electronic_state": 0.23, "lost_by_the_total's_error": -0.34}, "some_steps": {"columns": ["fs", "the projectile's depth, Å", "its kinetic energy, eV", "its nearest atom, Å", "the slab's kinetic energy, eV", "the potential energy, eV"], "rows": [[1.2, -4.52, 25.01, "F 3.24", 0.0, -0.01], [7.1, -3.88, 24.91, "F 2.65", 0.0, 0.09], [13.0, -3.23, 23.92, "F 2.12", 0.03, 1.03], [19.0, -2.61, 20.15, "F 1.78", 0.83, 4.0], [21.5, -2.37, 18.41, "F 1.76", 1.98, 4.59], [25.5, -2.02, 17.06, "F 1.90", 4.4, 3.51], [32.6, -1.43, 16.07, "Si 2.38", 6.35, 2.52], [39.9, -0.86, 13.54, "Si 2.36", 5.53, 5.87], [87.9, 1.5, 3.58, "Si 2.49", 5.49, 15.56], [227.4, 1.92, 0.91, "Si 2.42", 5.64, 14.69], [336.9, 0.83, 0.18, "Si 2.52", 3.85, 15.1], [498.9, 1.56, 0.49, "Si 2.47", 2.8, 12.91]]}}, "the_hardest_collision": {"about": "The step with the greatest force on the projectile, before anything had left. Its potential energy counts from the slab at rest and the projectile far away, and is a single point in each method on r²SCAN's structures. ", "fs": 21.5, "depth_Å": -2.37, "nearest_atom": "F", "distance_Å": 1.76, "r²SCAN_force_eV_per_Å": 15.2, "the_projectile's_kinetic_energy_eV": 18.41, "potential_energy_eV": {"r²SCAN": 4.59, "r²SCAN+rVV10": 4.47, "PBEsol": 4.35, "RPBE": 5.04}, "the_methods'_spread": "0.69 eV, which is 3% of the impact's energy", "potential_energy_in_tests_eV": {"r²SCAN with a cutoff of 600 eV": 4.59}}, "afterwards": {"about": "The slab was relaxed in r²SCAN to forces of 0.04 eV/Å, which can leave a few tenths of an eV of strain. The lasting energy is that of this slab over the untouched slab's and the free projectile's. The other methods' are single points on r²SCAN's structures. One k-point couples the damage to its periodic images, so each method's value includes +0.14 eV, by which a shifted 2×2 mesh changes r²SCAN's on the same structures.", "lasting_energy_eV (negative is downhill)": {"r²SCAN": 8.9, "r²SCAN+rVV10": 8.68, "PBEsol": 8.08, "RPBE": 9.11}, "methods_on_its_sign": "they agree", "starting_places_with_no_like_atom_within_1_Å": "1 F", "the_projectile's_place": "0.81 -0.56 -1.46", "the_furthest_moves_of_over_1_Å": ["F from -1.13 0.60 1.55 to -6.95 5.63 1.58"]}, "starting_structure": {"about": "36 atoms at and beneath the first contact, relaxed in r²SCAN. All places are in Cartesian Å, with x and y from the aim, and z from the host's top. The line of flight crosses x = y = 0 at z = 3.56.", "cell": [[-5.766, 9.986, 0.0], [-5.766, -9.986, 0.0], [0.0, 0.0, 27.3]], "r²SCAN_gap_on_these_k-points_eV": 1.66, "atoms": ["F -1.13 0.60 1.55", "F 4.65 -2.74 1.55", "F 0.85 -2.73 1.55", "F 0.85 3.92 1.55", "F -4.90 0.60 1.55", "H 2.75 0.60 1.49", "H -3.02 -2.73 1.48", "H -3.02 3.93 1.48", "Si 2.75 0.60 0.00", "Si -3.01 -2.73 -0.01", "Si -3.02 3.93 -0.01", "Si 4.67 -2.73 -0.06", "Si -1.10 0.60 -0.06", "Si 0.83 -2.73 -0.07", "Si 0.83 3.93 -0.06", "Si -4.93 0.60 -0.06", "Si 0.84 1.71 -0.79", "Si -1.10 -1.62 -0.80", "Si 4.66 1.71 -0.80", "Si 0.84 -4.95 -0.79", "Si -1.10 5.04 -0.79", "Si -4.93 -1.62 -0.80", "Si 2.75 -1.60 -0.80", "Si -3.01 1.73 -0.80", "Si 2.75 5.05 -0.80", "Si -3.02 1.71 -3.15", "Si 0.83 -4.95 -3.15", "Si 0.83 1.71 -3.15", "Si -1.09 -1.62 -3.15", "Si 2.75 -1.62 -3.15", "Si 4.67 1.71 -3.15", "Si 0.83 -0.51 -3.94", "Si -1.09 2.82 -3.93", "Si -3.02 -0.51 -3.93", "Si 2.75 2.82 -3.93", "Si -1.09 -3.84 -3.94"]}, "run_times": ["r²SCAN relaxation in VASP (90 atoms): 593 s on 32 vCPUs (AMD EPYC).", "single points of a free atom or molecule in VASP, in several spin states (r²SCAN), 2 runs (1 atoms): 32 to 34 s each on 16 vCPUs (AMD EPYC, Intel Xeon).", "a leg of a r²SCAN trajectory in VASP, 3 runs (91 atoms): 5,053 to 7,358 s each on 32 vCPUs (AMD EPYC).", "single points in VASP (r²SCAN, r²SCAN+rVV10, PBEsol, RPBE), 3 runs (90 to 91 atoms): 155 to 436 s each on 32 vCPUs (AMD EPYC, Intel Xeon).", "single points of a free atom or molecule in VASP, in several spin states (r²SCAN, r²SCAN+rVV10, PBEsol, RPBE) (1 atoms): 54 s on 16 vCPUs (AMD EPYC).", "r²SCAN relaxation in VASP, after an impact (91 atoms): 2,157 s on 32 vCPUs (AMD EPYC).", "single point in VASP (r²SCAN), 4 runs (90 to 91 atoms): 112 to 567 s each on 32 vCPUs (AMD EPYC).", "r²SCAN single point in VASP, with Bader's charges by critic2 (90 atoms): 138 s on 32 vCPUs (AMD EPYC)."]}